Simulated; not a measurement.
{"series": "Thermal ALD from Rh(cod)Cp and O2", "what_changes": "the film or its face", "about": "These values are gathered from the members' own records, and the series may have further members that aren't given here. A pair of members is compared in the methods that have both. The methods disagree on it if two put it in opposite orders, each by more than any stated margin, and it's otherwise too close to tell if one is within that margin. Signs are counted likewise. A percentage is null where the mean size is within the margin. Agreement between methods doesn't show that they're right.", "quantities": [{"quantity": "the lowest temperature at which the film grows, limited or not, in K", "methods_and_checks": ["Our own mean-field simulations of thermal ALD on one face of the film, every 25 °C from 50 to 650 °C, with rate constants from plane-wave DFT: rev-vdW-DF2's structures and vibrations, and each functional's single points. Doses are 10 Pa of the precursor for 2 s and 100 Pa of each co-reactant for 10 s. optB88-vdW is close kin to rev-vdW-DF2, and RPBE has no dispersion, which can give a molecule a false barrier to landing. The model has only the film's own surface and buries free carbon only where a quantity says so, so it can miss the decomposition that ends a real window. It assumes that by-products never return, so that an uphill cycle can run, that a dose of Si or B limits itself, and that just one layer of a compound film can react in a cycle, and mixes freely. It also assumes that H and a co-reactant's own species don't crowd the precursor's, though in DFT's layers they do. Many windows rest on that, so a note gives rev-vdW-DF2's value with shared crowding where it differs. Each cycle has its own list of steps, whose choice can change a carbon-bearing precursor's growth hundreds of times, and decide whether there is any. A full layer can jam, since a step's products need their whole size in it, which can give a false lack of growth. Growth can be very sensitive to those sizes: making one residue 7% smaller cut one cycle's a hundredfold, and giving fragments that differ only in H their own sizes, in place of one, moved some onsets by over 200 K, in several functionals alike. Growth counts as the film's where it's near its composition, the precursor doesn't go on depositing with its residues, and no one foreign solid stays favoured, with over one atom a nm² of its foreign elements on the face, through all the doses (in unlimited growth, the precursor's) of the last cycle, or of most of the last ones where they swing. One usually is after some dose, so a real film may be impure. Growth doesn't count as self-limited where a longer dose of the precursor, or of a co-reactant with Al or Zn, was found to raise the deposit steeply, to several layers. All four functionals put every checked deposition from a halide, a carbonyl or RuO4 too far uphill, by about half of its enthalpy's mean size, so a lack of growth, or etching, may be false even where they agree. This model missed our pass mark against published processes (70% of each outcome right, and temperatures within 50 K, better than guessing their median and 75% in order). So did an earlier version, whose cases guided its changes. It ran at its own doses, on flat faces, and is fitted to no case, but wasn't built blind to any. Growth counted, self-limited or not, at any temperature that the paper tried, unless one foreign solid stayed favoured. The figures are rev-vdW-DF2's. Its new cases are too few for a pass. Of 6 processes that grew the metal, it grew it in 3, but all of those are just old cases with one more dose. In 6 that grew an oxide or a nitride, it grew no metal, but nothing else either. For 7 precursors, its temperatures of decomposition were a mean 219 K from the published ones (42% of the absolute temperature; +162 K with its sign), or 120 K (23%; +40 K) if their carbon can become graphite, against 85 K for guessing their median. Many of the published ones are only upper bounds, and one is disputed. On the old cases, which are no test of the changes, it grew the metal in 19 of the 24 that did (RPBE in 4, and rev-vdW-DF2 in 2 if every adsorbate crowds every other), and wrongly in 3 of the 11 that didn't. It was off by 78 K (16%; +58 K) in 18 lowest reported temperatures of growth, against 47 K for guessing, and by 267 K (50%; +255 K) in 8 of decomposition, or 126 K (24%; +37 K) with graphite, against 86 K. Temperatures outside 50 to 650 °C count as those ends, and without graphite 9 of the 15 precursors didn't decompose below 650 °C. Most of the processes that grew the metal burn the ligands of Ru, Rh or Ir, and none confirms the model's growth from a chloride, or of a silicide or an aluminide. The model also missed our pass mark on published processes for Co, Cu, Ni, Pt, W and four nitrides, with no silicide or aluminide among them. They were listed beforehand, but the model was then changed after runs on closely related cycles, and a few weren't calculated. In rev-vdW-DF2 it grew the metal in 13 of 15 that did (7 if every adsorbate crowds every other, and 4 in RPBE), though two of those were only a Cu precursor's own decomposition. The count stayed at 13 until more of nitrogen's steps were added, which made it 14, but that came after these results had been seen, so the gain is no test. It grew the metal in just 2 of 12 more that had been set aside as poorer tests. It grew a conducting nitride in 2 of 10 that did, and only from 450 °C. Of 28 that gave an oxide, another nitride or nothing, it wrongly grew the conductor in 11 (4 with that crowding), and nothing in 14. With O₂ or O₃ as the only co-reactant, all 12 processes of Co, Cu, Ni and W really gave oxides, but it gave the metal in 7. It was off by a mean 122 K (23% of the absolute temperature; +89 K with its sign) in 11 lowest reported temperatures of growth, most of all on the nitrides, against 79 K for guessing their median. In 11 temperatures of decomposition, many only bounds and none on Cu or Ni, it was off by 264 K (51%; +264 K), or 135 K (26%; +84 K) with graphite, against 66 K. Those figures count as 650 °C the 2 that didn't grow below that, and the 7 that didn't decompose (1 with graphite)."], "members": [{"member": "Rh(100)", "note": "None up to 923 K in RPBE. With shared crowding, 673 K. At 300 °C rev-vdW-DF2 favours solid C after Rh(cod)Cp, by 0.60 eV an atom; and RhO2 after O2, by 0.44 eV an atom. The model keeps such atoms on top, for another dose to remove, so a real film may be less pure, or that solid. The precursor's carbon has no sink in the model's main runs, so any that stays shuts the face, and limits the growth by assumption. A lack of deposition by the precursor alone, or a window's upper end, is therefore no sign that it's stable. In the other limit, if its carbon can also become graphite with no barrier, which may be too easy, the precursor alone first goes on depositing at 275 °C in rev-vdW-DF2. Only bare C atoms and chains become graphite, so any other fragments can jam the face, and delay that by over 100 K. RhO2 leaves as fast as its vapour pressure in the model allows at 350 to 425 °C in RPBE. That rate is an upper bound, and the pressure can be several powers of ten off, so any etching, onset or end of growth there is unsure. Up to 400 °C the film is etched as RhO2 in only some functionals (375 to 400 °C in RPBE), so that may be their error. At 375 °C that gas's vapour pressure is about 1e-17 Pa in rev-vdW-DF2, 1e-23 Pa in r²SCAN+rVV10, 1e-18 Pa in optB88-vdW and 1e-5 Pa in RPBE. Near or below the simulated amounts of O*, DFT's layers rebuild the face or react, so their saturation is unsure, and a real face may go on reacting.", "rev-vdW-DF2": 448.0, "r²SCAN+rVV10": 473.0, "optB88-vdW": 448.0}, {"member": "Rh(111)", "note": "None up to 923 K in RPBE. With shared crowding, 723 K. The cycles already deposit from 473 K in r²SCAN+rVV10 (solid C), and only the favouring of that solid keeps this from counting. How much of it would form wasn't calculated. At 300 °C rev-vdW-DF2 favours solid C after Rh(cod)Cp, by 0.87 eV an atom; and RhO2 after O2, by 0.40 eV an atom. The model keeps such atoms on top, for another dose to remove, so a real film may be less pure, or that solid. The precursor's carbon has no sink in the model's main runs, so any that stays shuts the face, and limits the growth by assumption. A lack of deposition by the precursor alone, or a window's upper end, is therefore no sign that it's stable. In the other limit, if its carbon can also become graphite with no barrier, which may be too easy, the precursor alone first goes on depositing at 375 °C in rev-vdW-DF2. Only bare C atoms and chains become graphite, so any other fragments can jam the face, and delay that by over 100 K. RhO2 leaves as fast as its vapour pressure in the model allows at 350 to 400 °C in RPBE. That rate is an upper bound, and the pressure can be several powers of ten off, so any etching, onset or end of growth there is unsure. Up to 400 °C the film is etched as RhO2 in only some functionals (375 to 400 °C in RPBE), so that may be their error. At 375 °C that gas's vapour pressure is about 1e-17 Pa in rev-vdW-DF2, 1e-23 Pa in r²SCAN+rVV10, 1e-18 Pa in optB88-vdW and 1e-5 Pa in RPBE.", "rev-vdW-DF2": 473.0, "r²SCAN+rVV10": 498.0, "optB88-vdW": 498.0}, {"member": "Rh(211)", "note": "None up to 923 K in RPBE. With shared crowding, 673 K. The cycles already deposit from 473 K in rev-vdW-DF2 (solid RhO2), and only the favouring of that solid keeps this from counting. How much of it would form wasn't calculated. At 325 °C rev-vdW-DF2 favours solid C after Rh(cod)Cp, by 0.89 eV an atom; and RhO2 after O2, by 0.41 eV an atom. The model keeps such atoms on top, for another dose to remove, so a real film may be less pure, or that solid. Its outcome depends on steps whose tops weren't found. In the model all sites are alike, and each fragment and top has the best place that was found, so on this face every site can act as the step's edge, and the terraces have no paths of their own. As the precursor lands, a ligand already lets go of much of its hold on the metal, so its binding includes that, and its first barriers aren't those of the whole molecule. Whether a search finds such a form is partly chance, and can make similar precursors' binding differ by over 2 eV. The precursor's carbon has no sink in the model's main runs, so any that stays shuts the face, and limits the growth by assumption. A lack of deposition by the precursor alone, or a window's upper end, is therefore no sign that it's stable. In the other limit, if its carbon can also become graphite with no barrier, which may be too easy, the precursor alone first goes on depositing at 300 °C in rev-vdW-DF2. Only bare C atoms and chains become graphite, so any other fragments can jam the face, and delay that by over 100 K. RhO2 leaves as fast as its vapour pressure in the model allows at 350 to 425 °C in RPBE. That rate is an upper bound, and the pressure can be several powers of ten off, so any etching, onset or end of growth there is unsure. At 200 °C in optB88-vdW; 200 °C in RPBE the cycles don't settle, but swing, and their mean is given. Such swings need the model's uniform layer, and may not be real. Up to 400 °C the film is etched as RhO2 in only some functionals (375 to 400 °C in RPBE), so that may be their error. At 375 °C that gas's vapour pressure is about 1e-17 Pa in rev-vdW-DF2, 1e-23 Pa in r²SCAN+rVV10, 1e-18 Pa in optB88-vdW and 1e-5 Pa in RPBE. In rev-vdW-DF2 at 50 to 75 and 325 to 650 °C the cycles leave over 1.5 units of adsorbed oxide on each nm². It's crowded by its footprint, a rough rule on which the growth can depend strongly. Near or below the simulated amounts of O*, DFT's layers rebuild the face or react, so their saturation is unsure, and a real face may go on reacting.", "rev-vdW-DF2": 498.0, "r²SCAN+rVV10": 473.0, "optB88-vdW": 473.0}], "agreement": {"margin": 25.0, "all methods": {"on_each_member's_sign": {"agree": 3, "disagree": 0}, "on_each_pair's_order": {"agree": 0, "disagree": 0, "too_close_to_tell": 3}}, "r²SCAN+rVV10 against rev-vdW-DF2": {"on_each_member's_sign": {"agree": 3, "disagree": 0}, "on_each_pair's_order": {"agree": 0, "disagree": 0, "too_close_to_tell": 3}, "mean_difference": 8.33, "mean_absolute_difference_as_percent_of_the_mean_size": 5.3, "mean_absolute_difference_in_changes_between_members_as_percent_of_their_mean_size": 100.0}, "optB88-vdW against rev-vdW-DF2": {"on_each_member's_sign": {"agree": 3, "disagree": 0}, "on_each_pair's_order": {"agree": 0, "disagree": 0, "too_close_to_tell": 3}, "mean_difference": 0.0, "mean_absolute_difference_as_percent_of_the_mean_size": 3.5, "mean_absolute_difference_in_changes_between_members_as_percent_of_their_mean_size": 100.0}}}, {"quantity": "the lowest temperature at which one dose of the precursor by itself leaves a C atom a nm² in broken ligands, in K", "methods_and_checks": ["Our own mean-field simulations of thermal ALD on one face of the film, every 25 °C from 50 to 650 °C, with rate constants from plane-wave DFT: rev-vdW-DF2's structures and vibrations, and each functional's single points. Doses are 10 Pa of the precursor for 2 s and 100 Pa of each co-reactant for 10 s. optB88-vdW is close kin to rev-vdW-DF2, and RPBE has no dispersion, which can give a molecule a false barrier to landing. The model has only the film's own surface and buries free carbon only where a quantity says so, so it can miss the decomposition that ends a real window. It assumes that by-products never return, so that an uphill cycle can run, that a dose of Si or B limits itself, and that just one layer of a compound film can react in a cycle, and mixes freely. It also assumes that H and a co-reactant's own species don't crowd the precursor's, though in DFT's layers they do. Many windows rest on that, so a note gives rev-vdW-DF2's value with shared crowding where it differs. Each cycle has its own list of steps, whose choice can change a carbon-bearing precursor's growth hundreds of times, and decide whether there is any. A full layer can jam, since a step's products need their whole size in it, which can give a false lack of growth. Growth can be very sensitive to those sizes: making one residue 7% smaller cut one cycle's a hundredfold, and giving fragments that differ only in H their own sizes, in place of one, moved some onsets by over 200 K, in several functionals alike. Growth counts as the film's where it's near its composition, the precursor doesn't go on depositing with its residues, and no one foreign solid stays favoured, with over one atom a nm² of its foreign elements on the face, through all the doses (in unlimited growth, the precursor's) of the last cycle, or of most of the last ones where they swing. One usually is after some dose, so a real film may be impure. Growth doesn't count as self-limited where a longer dose of the precursor, or of a co-reactant with Al or Zn, was found to raise the deposit steeply, to several layers. All four functionals put every checked deposition from a halide, a carbonyl or RuO4 too far uphill, by about half of its enthalpy's mean size, so a lack of growth, or etching, may be false even where they agree. This model missed our pass mark against published processes (70% of each outcome right, and temperatures within 50 K, better than guessing their median and 75% in order). So did an earlier version, whose cases guided its changes. It ran at its own doses, on flat faces, and is fitted to no case, but wasn't built blind to any. Growth counted, self-limited or not, at any temperature that the paper tried, unless one foreign solid stayed favoured. The figures are rev-vdW-DF2's. Its new cases are too few for a pass. Of 6 processes that grew the metal, it grew it in 3, but all of those are just old cases with one more dose. In 6 that grew an oxide or a nitride, it grew no metal, but nothing else either. For 7 precursors, its temperatures of decomposition were a mean 219 K from the published ones (42% of the absolute temperature; +162 K with its sign), or 120 K (23%; +40 K) if their carbon can become graphite, against 85 K for guessing their median. Many of the published ones are only upper bounds, and one is disputed. On the old cases, which are no test of the changes, it grew the metal in 19 of the 24 that did (RPBE in 4, and rev-vdW-DF2 in 2 if every adsorbate crowds every other), and wrongly in 3 of the 11 that didn't. It was off by 78 K (16%; +58 K) in 18 lowest reported temperatures of growth, against 47 K for guessing, and by 267 K (50%; +255 K) in 8 of decomposition, or 126 K (24%; +37 K) with graphite, against 86 K. Temperatures outside 50 to 650 °C count as those ends, and without graphite 9 of the 15 precursors didn't decompose below 650 °C. Most of the processes that grew the metal burn the ligands of Ru, Rh or Ir, and none confirms the model's growth from a chloride, or of a silicide or an aluminide. The model also missed our pass mark on published processes for Co, Cu, Ni, Pt, W and four nitrides, with no silicide or aluminide among them. They were listed beforehand, but the model was then changed after runs on closely related cycles, and a few weren't calculated. In rev-vdW-DF2 it grew the metal in 13 of 15 that did (7 if every adsorbate crowds every other, and 4 in RPBE), though two of those were only a Cu precursor's own decomposition. The count stayed at 13 until more of nitrogen's steps were added, which made it 14, but that came after these results had been seen, so the gain is no test. It grew the metal in just 2 of 12 more that had been set aside as poorer tests. It grew a conducting nitride in 2 of 10 that did, and only from 450 °C. Of 28 that gave an oxide, another nitride or nothing, it wrongly grew the conductor in 11 (4 with that crowding), and nothing in 14. With O₂ or O₃ as the only co-reactant, all 12 processes of Co, Cu, Ni and W really gave oxides, but it gave the metal in 7. It was off by a mean 122 K (23% of the absolute temperature; +89 K with its sign) in 11 lowest reported temperatures of growth, most of all on the nitrides, against 79 K for guessing their median. In 11 temperatures of decomposition, many only bounds and none on Cu or Ni, it was off by 264 K (51%; +264 K), or 135 K (26%; +84 K) with graphite, against 66 K. Those figures count as 650 °C the 2 that didn't grow below that, and the 7 that didn't decompose (1 with graphite)."], "members": [{"member": "Rh(100)", "note": "None up to 923 K in RPBE. Perhaps lower in rev-vdW-DF2, r²SCAN+rVV10 and optB88-vdW. The precursor's carbon has no sink in the model's main runs, so any that stays shuts the face, and limits the growth by assumption. A lack of deposition by the precursor alone, or a window's upper end, is therefore no sign that it's stable. In the other limit, if its carbon can also become graphite with no barrier, which may be too easy, the precursor alone first goes on depositing at 275 °C in rev-vdW-DF2. Only bare C atoms and chains become graphite, so any other fragments can jam the face, and delay that by over 100 K.", "rev-vdW-DF2": 323.0, "r²SCAN+rVV10": 323.0, "optB88-vdW": 323.0}, {"member": "Rh(111)", "note": "None up to 923 K in RPBE. Perhaps lower in rev-vdW-DF2, r²SCAN+rVV10 and optB88-vdW. The precursor's carbon has no sink in the model's main runs, so any that stays shuts the face, and limits the growth by assumption. A lack of deposition by the precursor alone, or a window's upper end, is therefore no sign that it's stable. In the other limit, if its carbon can also become graphite with no barrier, which may be too easy, the precursor alone first goes on depositing at 375 °C in rev-vdW-DF2. Only bare C atoms and chains become graphite, so any other fragments can jam the face, and delay that by over 100 K.", "rev-vdW-DF2": 323.0, "r²SCAN+rVV10": 323.0, "optB88-vdW": 323.0}, {"member": "Rh(211)", "note": "None up to 923 K in RPBE. Perhaps lower in rev-vdW-DF2, r²SCAN+rVV10 and optB88-vdW. Its outcome depends on steps whose tops weren't found. In the model all sites are alike, and each fragment and top has the best place that was found, so on this face every site can act as the step's edge, and the terraces have no paths of their own. As the precursor lands, a ligand already lets go of much of its hold on the metal, so its binding includes that, and its first barriers aren't those of the whole molecule. Whether a search finds such a form is partly chance, and can make similar precursors' binding differ by over 2 eV. The precursor's carbon has no sink in the model's main runs, so any that stays shuts the face, and limits the growth by assumption. A lack of deposition by the precursor alone, or a window's upper end, is therefore no sign that it's stable. In the other limit, if its carbon can also become graphite with no barrier, which may be too easy, the precursor alone first goes on depositing at 300 °C in rev-vdW-DF2. Only bare C atoms and chains become graphite, so any other fragments can jam the face, and delay that by over 100 K.", "rev-vdW-DF2": 323.0, "r²SCAN+rVV10": 323.0, "optB88-vdW": 323.0}], "agreement": {"margin": 25.0, "all methods": {"on_each_member's_sign": {"agree": 3, "disagree": 0}, "on_each_pair's_order": {"agree": 0, "disagree": 0, "too_close_to_tell": 3}}, "r²SCAN+rVV10 against rev-vdW-DF2": {"on_each_member's_sign": {"agree": 3, "disagree": 0}, "on_each_pair's_order": {"agree": 0, "disagree": 0, "too_close_to_tell": 3}, "mean_difference": 0.0, "mean_absolute_difference_as_percent_of_the_mean_size": 0.0, "mean_absolute_difference_in_changes_between_members_as_percent_of_their_mean_size": null}, "optB88-vdW against rev-vdW-DF2": {"on_each_member's_sign": {"agree": 3, "disagree": 0}, "on_each_pair's_order": {"agree": 0, "disagree": 0, "too_close_to_tell": 3}, "mean_difference": 0.0, "mean_absolute_difference_as_percent_of_the_mean_size": 0.0, "mean_absolute_difference_in_changes_between_members_as_percent_of_their_mean_size": null}}}, {"quantity": "the lowest temperature at which the precursor by itself goes on depositing if its carbon can also become graphite with no barrier, in K", "methods_and_checks": ["Our own mean-field simulations of thermal ALD on one face of the film, every 25 °C from 50 to 650 °C, with rate constants from plane-wave DFT: rev-vdW-DF2's structures and vibrations, and each functional's single points. Doses are 10 Pa of the precursor for 2 s and 100 Pa of each co-reactant for 10 s. optB88-vdW is close kin to rev-vdW-DF2, and RPBE has no dispersion, which can give a molecule a false barrier to landing. The model has only the film's own surface and buries free carbon only where a quantity says so, so it can miss the decomposition that ends a real window. It assumes that by-products never return, so that an uphill cycle can run, that a dose of Si or B limits itself, and that just one layer of a compound film can react in a cycle, and mixes freely. It also assumes that H and a co-reactant's own species don't crowd the precursor's, though in DFT's layers they do. Many windows rest on that, so a note gives rev-vdW-DF2's value with shared crowding where it differs. Each cycle has its own list of steps, whose choice can change a carbon-bearing precursor's growth hundreds of times, and decide whether there is any. A full layer can jam, since a step's products need their whole size in it, which can give a false lack of growth. Growth can be very sensitive to those sizes: making one residue 7% smaller cut one cycle's a hundredfold, and giving fragments that differ only in H their own sizes, in place of one, moved some onsets by over 200 K, in several functionals alike. Growth counts as the film's where it's near its composition, the precursor doesn't go on depositing with its residues, and no one foreign solid stays favoured, with over one atom a nm² of its foreign elements on the face, through all the doses (in unlimited growth, the precursor's) of the last cycle, or of most of the last ones where they swing. One usually is after some dose, so a real film may be impure. Growth doesn't count as self-limited where a longer dose of the precursor, or of a co-reactant with Al or Zn, was found to raise the deposit steeply, to several layers. All four functionals put every checked deposition from a halide, a carbonyl or RuO4 too far uphill, by about half of its enthalpy's mean size, so a lack of growth, or etching, may be false even where they agree. This model missed our pass mark against published processes (70% of each outcome right, and temperatures within 50 K, better than guessing their median and 75% in order). So did an earlier version, whose cases guided its changes. It ran at its own doses, on flat faces, and is fitted to no case, but wasn't built blind to any. Growth counted, self-limited or not, at any temperature that the paper tried, unless one foreign solid stayed favoured. The figures are rev-vdW-DF2's. Its new cases are too few for a pass. Of 6 processes that grew the metal, it grew it in 3, but all of those are just old cases with one more dose. In 6 that grew an oxide or a nitride, it grew no metal, but nothing else either. For 7 precursors, its temperatures of decomposition were a mean 219 K from the published ones (42% of the absolute temperature; +162 K with its sign), or 120 K (23%; +40 K) if their carbon can become graphite, against 85 K for guessing their median. Many of the published ones are only upper bounds, and one is disputed. On the old cases, which are no test of the changes, it grew the metal in 19 of the 24 that did (RPBE in 4, and rev-vdW-DF2 in 2 if every adsorbate crowds every other), and wrongly in 3 of the 11 that didn't. It was off by 78 K (16%; +58 K) in 18 lowest reported temperatures of growth, against 47 K for guessing, and by 267 K (50%; +255 K) in 8 of decomposition, or 126 K (24%; +37 K) with graphite, against 86 K. Temperatures outside 50 to 650 °C count as those ends, and without graphite 9 of the 15 precursors didn't decompose below 650 °C. Most of the processes that grew the metal burn the ligands of Ru, Rh or Ir, and none confirms the model's growth from a chloride, or of a silicide or an aluminide. The model also missed our pass mark on published processes for Co, Cu, Ni, Pt, W and four nitrides, with no silicide or aluminide among them. They were listed beforehand, but the model was then changed after runs on closely related cycles, and a few weren't calculated. In rev-vdW-DF2 it grew the metal in 13 of 15 that did (7 if every adsorbate crowds every other, and 4 in RPBE), though two of those were only a Cu precursor's own decomposition. The count stayed at 13 until more of nitrogen's steps were added, which made it 14, but that came after these results had been seen, so the gain is no test. It grew the metal in just 2 of 12 more that had been set aside as poorer tests. It grew a conducting nitride in 2 of 10 that did, and only from 450 °C. Of 28 that gave an oxide, another nitride or nothing, it wrongly grew the conductor in 11 (4 with that crowding), and nothing in 14. With O₂ or O₃ as the only co-reactant, all 12 processes of Co, Cu, Ni and W really gave oxides, but it gave the metal in 7. It was off by a mean 122 K (23% of the absolute temperature; +89 K with its sign) in 11 lowest reported temperatures of growth, most of all on the nitrides, against 79 K for guessing their median. In 11 temperatures of decomposition, many only bounds and none on Cu or Ni, it was off by 264 K (51%; +264 K), or 135 K (26%; +84 K) with graphite, against 66 K. Those figures count as 650 °C the 2 that didn't grow below that, and the 7 that didn't decompose (1 with graphite)."], "members": [{"member": "Rh(100)", "note": "No temperature can be given in RPBE. The precursor's carbon has no sink in the model's main runs, so any that stays shuts the face, and limits the growth by assumption. A lack of deposition by the precursor alone, or a window's upper end, is therefore no sign that it's stable. In the other limit, if its carbon can also become graphite with no barrier, which may be too easy, the precursor alone first goes on depositing at 275 °C in rev-vdW-DF2. Only bare C atoms and chains become graphite, so any other fragments can jam the face, and delay that by over 100 K.", "rev-vdW-DF2": 548.0, "r²SCAN+rVV10": 598.0, "optB88-vdW": 573.0}, {"member": "Rh(111)", "note": "No temperature can be given in RPBE. The precursor's carbon has no sink in the model's main runs, so any that stays shuts the face, and limits the growth by assumption. A lack of deposition by the precursor alone, or a window's upper end, is therefore no sign that it's stable. In the other limit, if its carbon can also become graphite with no barrier, which may be too easy, the precursor alone first goes on depositing at 375 °C in rev-vdW-DF2. Only bare C atoms and chains become graphite, so any other fragments can jam the face, and delay that by over 100 K.", "rev-vdW-DF2": 648.0, "r²SCAN+rVV10": 673.0, "optB88-vdW": 673.0}, {"member": "Rh(211)", "note": "No temperature can be given in RPBE. With shared crowding, 598 K. Its outcome depends on steps whose tops weren't found. In the model all sites are alike, and each fragment and top has the best place that was found, so on this face every site can act as the step's edge, and the terraces have no paths of their own. As the precursor lands, a ligand already lets go of much of its hold on the metal, so its binding includes that, and its first barriers aren't those of the whole molecule. Whether a search finds such a form is partly chance, and can make similar precursors' binding differ by over 2 eV. The precursor's carbon has no sink in the model's main runs, so any that stays shuts the face, and limits the growth by assumption. A lack of deposition by the precursor alone, or a window's upper end, is therefore no sign that it's stable. In the other limit, if its carbon can also become graphite with no barrier, which may be too easy, the precursor alone first goes on depositing at 300 °C in rev-vdW-DF2. Only bare C atoms and chains become graphite, so any other fragments can jam the face, and delay that by over 100 K.", "rev-vdW-DF2": 573.0, "r²SCAN+rVV10": 623.0, "optB88-vdW": 598.0}], "agreement": {"margin": 25.0, "all methods": {"on_each_member's_sign": {"agree": 3, "disagree": 0}, "on_each_pair's_order": {"agree": 2, "disagree": 0, "too_close_to_tell": 1}}, "r²SCAN+rVV10 against rev-vdW-DF2": {"on_each_member's_sign": {"agree": 3, "disagree": 0}, "on_each_pair's_order": {"agree": 2, "disagree": 0, "too_close_to_tell": 1}, "mean_difference": 41.7, "mean_absolute_difference_as_percent_of_the_mean_size": 7.1, "mean_absolute_difference_in_changes_between_members_as_percent_of_their_mean_size": 25.0}, "optB88-vdW against rev-vdW-DF2": {"on_each_member's_sign": {"agree": 3, "disagree": 0}, "on_each_pair's_order": {"agree": 2, "disagree": 0, "too_close_to_tell": 1}, "mean_difference": 25.0, "mean_absolute_difference_as_percent_of_the_mean_size": 4.2, "mean_absolute_difference_in_changes_between_members_as_percent_of_their_mean_size": 0.0}}}, {"quantity": "the width of the film's window of self-limited growth up to 400 °C, in K (25 for each temperature in it)", "methods_and_checks": ["Our own mean-field simulations of thermal ALD on one face of the film, every 25 °C from 50 to 650 °C, with rate constants from plane-wave DFT: rev-vdW-DF2's structures and vibrations, and each functional's single points. Doses are 10 Pa of the precursor for 2 s and 100 Pa of each co-reactant for 10 s. optB88-vdW is close kin to rev-vdW-DF2, and RPBE has no dispersion, which can give a molecule a false barrier to landing. The model has only the film's own surface and buries free carbon only where a quantity says so, so it can miss the decomposition that ends a real window. It assumes that by-products never return, so that an uphill cycle can run, that a dose of Si or B limits itself, and that just one layer of a compound film can react in a cycle, and mixes freely. It also assumes that H and a co-reactant's own species don't crowd the precursor's, though in DFT's layers they do. Many windows rest on that, so a note gives rev-vdW-DF2's value with shared crowding where it differs. Each cycle has its own list of steps, whose choice can change a carbon-bearing precursor's growth hundreds of times, and decide whether there is any. A full layer can jam, since a step's products need their whole size in it, which can give a false lack of growth. Growth can be very sensitive to those sizes: making one residue 7% smaller cut one cycle's a hundredfold, and giving fragments that differ only in H their own sizes, in place of one, moved some onsets by over 200 K, in several functionals alike. Growth counts as the film's where it's near its composition, the precursor doesn't go on depositing with its residues, and no one foreign solid stays favoured, with over one atom a nm² of its foreign elements on the face, through all the doses (in unlimited growth, the precursor's) of the last cycle, or of most of the last ones where they swing. One usually is after some dose, so a real film may be impure. Growth doesn't count as self-limited where a longer dose of the precursor, or of a co-reactant with Al or Zn, was found to raise the deposit steeply, to several layers. All four functionals put every checked deposition from a halide, a carbonyl or RuO4 too far uphill, by about half of its enthalpy's mean size, so a lack of growth, or etching, may be false even where they agree. This model missed our pass mark against published processes (70% of each outcome right, and temperatures within 50 K, better than guessing their median and 75% in order). So did an earlier version, whose cases guided its changes. It ran at its own doses, on flat faces, and is fitted to no case, but wasn't built blind to any. Growth counted, self-limited or not, at any temperature that the paper tried, unless one foreign solid stayed favoured. The figures are rev-vdW-DF2's. Its new cases are too few for a pass. Of 6 processes that grew the metal, it grew it in 3, but all of those are just old cases with one more dose. In 6 that grew an oxide or a nitride, it grew no metal, but nothing else either. For 7 precursors, its temperatures of decomposition were a mean 219 K from the published ones (42% of the absolute temperature; +162 K with its sign), or 120 K (23%; +40 K) if their carbon can become graphite, against 85 K for guessing their median. Many of the published ones are only upper bounds, and one is disputed. On the old cases, which are no test of the changes, it grew the metal in 19 of the 24 that did (RPBE in 4, and rev-vdW-DF2 in 2 if every adsorbate crowds every other), and wrongly in 3 of the 11 that didn't. It was off by 78 K (16%; +58 K) in 18 lowest reported temperatures of growth, against 47 K for guessing, and by 267 K (50%; +255 K) in 8 of decomposition, or 126 K (24%; +37 K) with graphite, against 86 K. Temperatures outside 50 to 650 °C count as those ends, and without graphite 9 of the 15 precursors didn't decompose below 650 °C. Most of the processes that grew the metal burn the ligands of Ru, Rh or Ir, and none confirms the model's growth from a chloride, or of a silicide or an aluminide. The model also missed our pass mark on published processes for Co, Cu, Ni, Pt, W and four nitrides, with no silicide or aluminide among them. They were listed beforehand, but the model was then changed after runs on closely related cycles, and a few weren't calculated. In rev-vdW-DF2 it grew the metal in 13 of 15 that did (7 if every adsorbate crowds every other, and 4 in RPBE), though two of those were only a Cu precursor's own decomposition. The count stayed at 13 until more of nitrogen's steps were added, which made it 14, but that came after these results had been seen, so the gain is no test. It grew the metal in just 2 of 12 more that had been set aside as poorer tests. It grew a conducting nitride in 2 of 10 that did, and only from 450 °C. Of 28 that gave an oxide, another nitride or nothing, it wrongly grew the conductor in 11 (4 with that crowding), and nothing in 14. With O₂ or O₃ as the only co-reactant, all 12 processes of Co, Cu, Ni and W really gave oxides, but it gave the metal in 7. It was off by a mean 122 K (23% of the absolute temperature; +89 K with its sign) in 11 lowest reported temperatures of growth, most of all on the nitrides, against 79 K for guessing their median. In 11 temperatures of decomposition, many only bounds and none on Cu or Ni, it was off by 264 K (51%; +264 K), or 135 K (26%; +84 K) with graphite, against 66 K. Those figures count as 650 °C the 2 that didn't grow below that, and the 7 that didn't decompose (1 with graphite)."], "members": [{"member": "Rh(100)", "note": "With shared crowding, 25 K. The precursor's own deposition leaves 125 K of rev-vdW-DF2's window if its carbon can also become graphite with no barrier. At 300 °C rev-vdW-DF2 favours solid C after Rh(cod)Cp, by 0.60 eV an atom; and RhO2 after O2, by 0.44 eV an atom. The model keeps such atoms on top, for another dose to remove, so a real film may be less pure, or that solid. The precursor's carbon has no sink in the model's main runs, so any that stays shuts the face, and limits the growth by assumption. A lack of deposition by the precursor alone, or a window's upper end, is therefore no sign that it's stable. In the other limit, if its carbon can also become graphite with no barrier, which may be too easy, the precursor alone first goes on depositing at 275 °C in rev-vdW-DF2. Only bare C atoms and chains become graphite, so any other fragments can jam the face, and delay that by over 100 K. RhO2 leaves as fast as its vapour pressure in the model allows at 350 to 425 °C in RPBE. That rate is an upper bound, and the pressure can be several powers of ten off, so any etching, onset or end of growth there is unsure. Up to 400 °C the film is etched as RhO2 in only some functionals (375 to 400 °C in RPBE), so that may be their error. At 375 °C that gas's vapour pressure is about 1e-17 Pa in rev-vdW-DF2, 1e-23 Pa in r²SCAN+rVV10, 1e-18 Pa in optB88-vdW and 1e-5 Pa in RPBE. Near or below the simulated amounts of O*, DFT's layers rebuild the face or react, so their saturation is unsure, and a real face may go on reacting.", "rev-vdW-DF2": 250.0, "r²SCAN+rVV10": 225.0, "optB88-vdW": 250.0, "RPBE": 0.0}, {"member": "Rh(111)", "note": "With shared crowding, 0 K. The precursor's own deposition leaves 175 K of rev-vdW-DF2's window if its carbon can also become graphite with no barrier. At 300 °C rev-vdW-DF2 favours solid C after Rh(cod)Cp, by 0.87 eV an atom; and RhO2 after O2, by 0.40 eV an atom. The model keeps such atoms on top, for another dose to remove, so a real film may be less pure, or that solid. The precursor's carbon has no sink in the model's main runs, so any that stays shuts the face, and limits the growth by assumption. A lack of deposition by the precursor alone, or a window's upper end, is therefore no sign that it's stable. In the other limit, if its carbon can also become graphite with no barrier, which may be too easy, the precursor alone first goes on depositing at 375 °C in rev-vdW-DF2. Only bare C atoms and chains become graphite, so any other fragments can jam the face, and delay that by over 100 K. RhO2 leaves as fast as its vapour pressure in the model allows at 350 to 400 °C in RPBE. That rate is an upper bound, and the pressure can be several powers of ten off, so any etching, onset or end of growth there is unsure. Up to 400 °C the film is etched as RhO2 in only some functionals (375 to 400 °C in RPBE), so that may be their error. At 375 °C that gas's vapour pressure is about 1e-17 Pa in rev-vdW-DF2, 1e-23 Pa in r²SCAN+rVV10, 1e-18 Pa in optB88-vdW and 1e-5 Pa in RPBE.", "rev-vdW-DF2": 225.0, "r²SCAN+rVV10": 200.0, "optB88-vdW": 200.0, "RPBE": 0.0}, {"member": "Rh(211)", "note": "With shared crowding, 25 K. The precursor's own deposition leaves 75 K of rev-vdW-DF2's window if its carbon can also become graphite with no barrier. At 325 °C rev-vdW-DF2 favours solid C after Rh(cod)Cp, by 0.89 eV an atom; and RhO2 after O2, by 0.41 eV an atom. The model keeps such atoms on top, for another dose to remove, so a real film may be less pure, or that solid. Its outcome depends on steps whose tops weren't found. In the model all sites are alike, and each fragment and top has the best place that was found, so on this face every site can act as the step's edge, and the terraces have no paths of their own. As the precursor lands, a ligand already lets go of much of its hold on the metal, so its binding includes that, and its first barriers aren't those of the whole molecule. Whether a search finds such a form is partly chance, and can make similar precursors' binding differ by over 2 eV. The precursor's carbon has no sink in the model's main runs, so any that stays shuts the face, and limits the growth by assumption. A lack of deposition by the precursor alone, or a window's upper end, is therefore no sign that it's stable. In the other limit, if its carbon can also become graphite with no barrier, which may be too easy, the precursor alone first goes on depositing at 300 °C in rev-vdW-DF2. Only bare C atoms and chains become graphite, so any other fragments can jam the face, and delay that by over 100 K. RhO2 leaves as fast as its vapour pressure in the model allows at 350 to 425 °C in RPBE. That rate is an upper bound, and the pressure can be several powers of ten off, so any etching, onset or end of growth there is unsure. At 200 °C in optB88-vdW; 200 °C in RPBE the cycles don't settle, but swing, and their mean is given. Such swings need the model's uniform layer, and may not be real. Up to 400 °C the film is etched as RhO2 in only some functionals (375 to 400 °C in RPBE), so that may be their error. At 375 °C that gas's vapour pressure is about 1e-17 Pa in rev-vdW-DF2, 1e-23 Pa in r²SCAN+rVV10, 1e-18 Pa in optB88-vdW and 1e-5 Pa in RPBE. In rev-vdW-DF2 at 50 to 75 and 325 to 650 °C the cycles leave over 1.5 units of adsorbed oxide on each nm². It's crowded by its footprint, a rough rule on which the growth can depend strongly. Near or below the simulated amounts of O*, DFT's layers rebuild the face or react, so their saturation is unsure, and a real face may go on reacting.", "rev-vdW-DF2": 200.0, "r²SCAN+rVV10": 225.0, "optB88-vdW": 225.0, "RPBE": 0.0}], "agreement": {"margin": 25.0, "all methods but RPBE": {"on_each_member's_sign": {"agree": 3, "disagree": 0}, "on_each_pair's_order": {"agree": 0, "disagree": 0, "too_close_to_tell": 3}}, "all methods": {"on_each_member's_sign": {"agree": 0, "disagree": 0, "too_close_to_tell": 3}, "on_each_pair's_order": {"agree": 0, "disagree": 0, "too_close_to_tell": 3}}, "r²SCAN+rVV10 against rev-vdW-DF2": {"on_each_member's_sign": {"agree": 3, "disagree": 0}, "on_each_pair's_order": {"agree": 0, "disagree": 0, "too_close_to_tell": 3}, "mean_difference": -8.33, "mean_absolute_difference_as_percent_of_the_mean_size": 11.1, "mean_absolute_difference_in_changes_between_members_as_percent_of_their_mean_size": 100.0}, "optB88-vdW against rev-vdW-DF2": {"on_each_member's_sign": {"agree": 3, "disagree": 0}, "on_each_pair's_order": {"agree": 0, "disagree": 0, "too_close_to_tell": 3}, "mean_difference": 0.0, "mean_absolute_difference_as_percent_of_the_mean_size": 7.4, "mean_absolute_difference_in_changes_between_members_as_percent_of_their_mean_size": 100.0}, "RPBE against rev-vdW-DF2": {"on_each_member's_sign": {"agree": 0, "disagree": 0, "too_close_to_tell": 3}, "on_each_pair's_order": {"agree": 0, "disagree": 0, "too_close_to_tell": 3}, "mean_difference": -225.0, "mean_absolute_difference_as_percent_of_the_mean_size": 100.0, "mean_absolute_difference_in_changes_between_members_as_percent_of_their_mean_size": 100.0}}}]}